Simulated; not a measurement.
{"reaction": "PtCl2(CO)2 + HCl → PtHCl3(CO)2", "what": "Oxidative addition in the gas: the metal inserts into the Cl–H bond of HCl.", "about": "One reaction of two uncharged molecules in the gas. The first is a precursor for atomic layer or chemical vapour deposition, a fragment of one or the product of its earlier exchanges, and the other a co-reactant, etchant, by-product or radical that it may meet. Such reactions run where doses overlap, and are only analogues of those on a surface. The reaction was listed by rule, so the same pair may react faster in another way, and its molecules may never have been made. Each is taken as a monomer, though some, such as BH3 and many of Al's, dimerise. Formulas show which atoms are joined, and no multiple bonds.", "method": {"program": "PySCF 2.15.1, in Gaussian basis sets with density fitting. Elements beyond Kr have scalar-relativistic core potentials, and lighter ones no relativity.", "search": "The learned potential OrbMol-v2 searched each molecule's shapes, conformers and spins. It sought the path from random guesses with the bonds half made, and by drawing the free molecules together, and followed each saddle down on both sides. Isomers of one complex are taken to interconvert freely.", "structures": "The lowest few forms of each molecule and the lowest path's saddles were relaxed in ωB97X-D3(BJ), in def2-TZVP with def2-SVP on C and H. So were that path's intermediates, and the reactants' complex and the deepest one where the potential binds them by over 34 kJ/mol, in one whole spin. That functional also gave the harmonic vibrations (by finite differences), the dipoles, the Mayer bond orders and the Hirshfeld charges, whose free atoms are spherical, spin-restricted Hartree–Fock ones.", "energies": "Single points on those structures in def2-TZVPD, with no counterpoise correction. ωB97M-V is the main method, and each molecule has the spin that is lowest in it. Open shells are unrestricted, and so is a singlet saddle, pair's complex or molecule with a partly filled d shell, where ωB97X-D3(BJ) finds that lower. Those states were tested for stability only in that functional, from which the others start. The d⁰ molecules of Cr, Ru and Os were tested too, unless a doubt says otherwise, but are taken as open shells only where all four functionals prefer that by 8 kJ/mol or more, since exact exchange favours it. Other singlet molecules are restricted and untested. r²SCAN has no exact exchange, and usually puts barriers too low. Spin–orbit coupling is left out, but for the levels of free O, OH and halogen atoms, which are from separate first-order PBE0 runs in our DFT code.", "CCSD(T)": "On restricted Hartree–Fock orbitals with a frozen core, in def2-TZVPP, plus MP2's change on going to def2-QZVPP. It isn't extrapolated to a complete basis. Transition metals' outer s and p shells, and the d shells of Ga to Br and In to I, are correlated in these valence bases with no counterpoise correction, which overbinds their saddles and complexes (by up to 26 kJ/mol, or 39%, in a few tests in MP2).", "thermal_terms": "Ideal gases at 1 bar, of rigid rotors with unscaled harmonic vibrations, each in one conformer. The entropy of modes under about 100 cm⁻¹ is damped by Grimme's formula. All the methods share these terms.", "rates": "Transition-state theory from the free reactants over each saddle, with Eckart's tunnelling. That is in series with their meeting, as hard spheres 5 Å across, and with the products' parting, by detailed balance with such a meeting (or for a single product, with its falling apart at kT/h). They're forward rates, in the limit of high pressure, with any complex in a steady state. An error of 10 kJ/mol changes one eightfold at 300 °C. The shared entropies' error can be tenfold too, and isn't in the spread."}, "known_errors": ["Against measurements on small molecules, ωB97M-V missed three of our five marks. Its reaction enthalpies are off by 7 kJ/mol on average (8%) in 27 cases with no transition metal, which passed, and by 20 (24%) in 14 with one, which missed. Its 16 rates of abstraction are off threefold on average, which passed. Its 12 other rates are off twentyfold, and their changes between like cases by 106%, which missed. The worst are its only two of transition metals: Ti(NMe2)4 with NH3 is ten million times too slow, for no known reason, and Fe(CO)4 with H2, which changes spin, 20,000 times too fast. Its 20 activation energies are off by 7 kJ/mol (42%), which missed. In that order CCSD(T), which lacks that Ti case, is off by 6%, 16%, elevenfold, eightfold and 21%. Four more cases have no calculated rate. Nearly all the rates are of silanes and germanes, and none is of Mo, W, Ru, Rh or Ir, nor of an exchange between centres, a silylation, an addition to an oxo or a transfer of O.", "In 47 random cases with a rate, most of them small, a separate search from other random starts gave one over ten times higher in 1 (2%), by 300,000 times, and over ten times lower in 2.", "DFT refines only the potential's lowest saddle for a stage, unless that fails. "], "molecules": {"PtCl2(CO)2": {"spin": "singlet", "charges_e": ["Pt +0.33"], "dipole_D": 5.68, "symmetry_number": 2}, "HCl": {"spin": "singlet", "reacting_bonds": ["Cl–H 1.28 Å, order 0.99"], "charges_e": ["Cl -0.13"], "dipole_D": 1.26, "symmetry_number": 1}, "PtHCl3(CO)2": {"spin": "singlet", "reacting_bonds": ["Pt–Cl 2.32 Å, order 0.78", "Pt–H 1.53 Å, order 0.83"], "charges_e": ["Pt +0.45"], "dipole_D": 4.56, "symmetry_number": 1}}, "the_parted_bond_in_the_product": "Cl–H 2.75 Å, order 0.00", "reaction_enthalpy_at_298_K_kJ_mol": {"ωB97M-V": 113.0, "PW6B95-D3(BJ)": 123.5, "PBE0-D3(BJ)": 120.9, "r²SCAN-D4": 115.2, "CCSD(T)": 111.0, "range": "12.5 kJ/mol, 11% of their mean size", "signs": "agree"}, "of_which_zero_point_kJ_mol": 7.8, "reaction_entropy_at_298_K_J_mol_K": -133.9, "ωB97M-V_reaction_free_energy_at_1_bar_kJ_mol": {"100 °C": 163.4, "200 °C": 177.3, "300 °C": 191.2, "400 °C": 205.0}, "paths": [{"whole_spin": "singlet", "tries": 192, "path": "The lowest found. A lower one may exist.", "stages": [{"saddle_between": "the reactants' complex and the product, by descents in DFT", "imaginary_mode_cm-1": "883i", "enthalpy_over_the_free_reactants_at_298_K_kJ_mol": {"ωB97M-V": 200.7, "PW6B95-D3(BJ)": 204.0, "PBE0-D3(BJ)": 197.3, "r²SCAN-D4": 190.8, "CCSD(T)": 202.3, "range": "13.2 kJ/mol, 7% of their mean size", "signs": "agree"}, "of_which_zero_point_kJ_mol": -1.3, "entropy_at_298_K_J_mol_K": -132.2, "parting": ["Cl–H 1.64 Å, order 0.45"], "forming": ["Pt–Cl 2.48 Å, order 0.50", "Pt–H 1.66 Å, order 0.50"], "charge_on_the_first_reactants_atoms_e": 0.11, "structure_Å": "Pt 0.00 0.00 0.00; C 0.55 -1.20 -1.43; O 0.85 -1.86 -2.28; C -0.62 1.36 1.25; O -0.99 2.17 1.94; Cl -2.12 0.25 -1.17; Cl 1.62 1.51 -0.73; Cl -0.39 -1.85 1.60; H 0.83 -0.84 1.17"}]}], "rates": {"°C": [100, 200, 300, 400], "log10_rate_constant_cm3_per_molecule_and_s": {"ωB97M-V": [-41.3, -35.4, -31.5, -28.7], "PW6B95-D3(BJ)": [-41.7, -35.7, -31.8, -29.0], "PBE0-D3(BJ)": [-40.8, -35.0, -31.1, -28.4], "r²SCAN-D4": [-39.9, -34.3, -30.6, -27.9], "CCSD(T)": [-41.5, -35.5, -31.6, -28.8], "range": [1.8, 1.4, 1.2, 1.1]}, "ωB97M-V_log10_chance_per_collision": [-31.9, -26.0, -22.1, -19.4], "ωB97M-V_limited_at_300_°C_by": "a saddle", "ωB97M-V_tunnelling_factor_at_the_highest_saddle": [1.7, 1.4, 1.2, 1.2]}, "doubts": ["A single product has to lose its energy in collisions, so at a reactor's low pressure the rate can be far lower, or the product may fall apart in another way."], "run_times": ["search over shapes, conformers and spins, with the learned potential OrbMol-v2, 3 runs (2 to 9 atoms): 10 to 44 s each on 4 vCPUs (AMD EPYC, Intel Xeon).", "ωB97X-D3(BJ) relaxations and vibrations, and single points in four functionals, in PySCF (7 atoms): 2,332 s on 16 vCPUs (AMD EPYC).", "ωB97X-D3(BJ) relaxations and vibrations, and single points in four functionals, in PySCF (2 atoms): 8 s on 4 vCPUs (AMD EPYC).", "ωB97X-D3(BJ) relaxations and vibrations, and single points in four functionals, in PySCF (9 atoms): 1,107 s on 8 vCPUs (AMD EPYC).", "search for a reaction's path, with the learned potential OrbMol-v2, 2 runs (9 atoms): 149 to 444 s each on 16 vCPUs (AMD EPYC).", "ωB97X-D3(BJ) saddle search and vibrations, and single points in four functionals, in PySCF (9 atoms): 1,605 s on 8 vCPUs (AMD EPYC).", "CCSD(T) in a triple-zeta basis, and MP2 in that and a quadruple-zeta one, in PySCF, 3 runs (7 to 9 atoms): 822 to 2,191 s each on 16 vCPUs (AMD EPYC).", "CCSD(T) in a triple-zeta basis, and MP2 in that and a quadruple-zeta one, in PySCF (2 atoms): 4 s on 4 vCPUs (AMD EPYC)."]}